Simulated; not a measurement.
{"film": "amorphous In–Zn oxide (In:Zn = 1:5)", "defect": "two H in an oxygen vacancy", "series": "Pairs of H in oxygen vacancies in amorphous In–Zn oxide (In:Zn = 1:5), from site to site", "method": "Plane-wave PAW DFT in our DFT code, at the one k-point (¼, ¼, ¼) and at the film's own fixed lattice. r²SCAN found the structures, with the middle of a smooth cutoff at 330 eV in the searches and then at 540 eV. HSE06, DD-PBE0 and HISS are single points at those structures, at 510 eV. DD-PBE0 has 1/ε∞ = 0.253 of exact exchange, by the film's calculated ε∞, and HISS is a double range-separated hybrid. An even number of electrons was relaxed without spin, and then tested for a lower magnetic state in r²SCAN, but in the hybrids only at saddles with a narrow gap. \"HSE06, relaxed\" is no single point, but has each structure converged again in HSE06. At each charge DFT relaxed starting structures about the site, and for a full shell that stayed there a learned potential proposed more. The lowest form at the site was taken, which needn't be the lowest in the cell. Where hops were searched, it then settled, step by step, into any lower minimum that it reaches with its electrons kept, either over less than 0.2 eV or, if that minimum is no hop away, by a way no higher than its lowest hop. Values are for the settled form unless they say otherwise. At charge 0 only forms with both H on metals were searched, and others may lie lower. At +2, which was searched less widely, the pair is H₂, or one H on metal with a hydroxyl near it. A hop moves an O or H by over 1.5 Å to another site, or changes what an H is bonded to. It keeps any trapped electrons at every minimum and saddle on its way, and in r²SCAN has a barrier back of at least 0.15 eV. Its barrier is r²SCAN's highest saddle over the start, with no zero-point energy or correction for images. Where it has several, those within 0.1 eV of that one were tested too, and some lower ones, as where its prefactor is large. Its rate adds the waiting time over any of them that lengthens the wait by a quarter or more in some method. An untested one may still be the slowest. A rate is along that one way, and counts no time in any minimum but the start. A hop's end may fall further. A single hop may be undone, so these aren't the activation energies of diffusion. Climbing-image nudged elastic bands (NEBs) ran towards the likeliest neighbouring minima. A saddle was sought at each hump, and any that converged was relaxed down both sides, until saddles, or NEBs with no hump, joined the two ends, or a few rounds had run. The lowest hops found are given, with each sort of end in turn. Rates are from harmonic transition-state theory with quantum modes and no thermal expansion, times Skodje and Truhlar's tunnelling factor for a parabolic barrier. A prefactor is one saddle's rate divided by exp(−barrier/kT), so it includes the zero-point energy, which the barrier leaves out. Every method's rate has r²SCAN's prefactor, in which any other mode within 15 cm⁻¹ of zero counts as 15. The modes are the whole cell's, at the lower cutoff. Structures and charges are r²SCAN's. In, Ga and Zn count as bonded to O within 2.65, 2.35 and 2.5 Å, and to H within 2.45, 2.2 and 2.25. A bond to O is broken or made if it passes that by 0.15 Å on both sides. Coordinates are in Å from the O, the vacant site, the H or the middle of two H.", "film's_making": "The film is modelled by 6 cubic, periodic and stoichiometric cells of 150 atoms, with no surface and no hydrogen of their own. A learned potential cooled each from a melt, at 30 K/ps from 1,900 to 700 K, at no pressure. Most compositions were cooled more slowly, but those like this one then tend to crystallise. 2 more of this film's cells were dropped for beginning to crystallise. r²SCAN relaxed the cells to zero pressure, though a cube keeps a shear stress of about 1 GPa, and aged them: it put a vacancy (neutral, and +2) or a proton at each O, or a hydride beside each metal atom, relaxed, undid that and relaxed again, and kept any form that was over 0.04 eV lower with no O–O or metal–metal bond. A wider search can still find lower ones. A sputtered or ALD film isn't made so, and its structure may differ.", "known_errors": "At 34 sites r²SCAN's search was repeated with twice the effort and another seed. Of their 50 lowest barriers, 37 stayed within 0.05 eV. The rest moved by a median of 24%, and three several-fold, mostly as the defect began in another form. At the full cutoff and with opposite finite differences, 12 hops' r²SCAN prefactors moved by 0.08 of a decade (root mean square; 20%), but the harmonic approximation itself wasn't tested. Converged again in cells eight times as large, in r²SCAN at the lower cutoff, 61 barriers moved by 0.10 eV (root mean square; 12% of their mean), and most where the defect rearranges the film widely. Nine more had saddles whose filled level lay over r²SCAN's conduction edge or within 0.3 eV of it, and at least four of those ionised. Even with their electrons kept at the defect, the nine fell by 25% on average (17% in HSE06 at those structures), and two by over 75%. At the same structures, 31 r²SCAN barriers differed in VASP by 0.05 eV (root mean square; 6%). Against the RPA at the same structures, 36 barriers of defects with H were on average 12% lower in r²SCAN, and 7 to 8% in HSE06 and DD-PBE0, while HISS's scattered by 12%. For 24 of bare vacancies, the root mean square difference was 5% in HSE06 and DD-PBE0, 10% in r²SCAN and 14% in HISS.", "lab_check": "We found no measured barrier or rate that is known to be this defect's, so these values are unchecked. Models of films' anneals and transistors' drift that were built on like calculations have missed their tests against measurements.", "cell": {"atoms": "In12 Zn60 O78", "side_Å": 12.31, "film's_density_g/cm³": 5.92}, "site": "cell 1, site 141 (In3), an O that was chosen at random, apart from its cell's others, but its defect then led to a lower form of the cell, in which it needn't be a typical one", "charges": [{"charge": "0", "start": {"vacant_O_site_in_the_perfect_film": {"its_metals_(and_how_many_O_each_has)": "In at 2.09 Å (5 O), In at 2.10 Å (5 O), In at 2.13 Å (5 O)", "Bader_charge_e": -1.28, "electron's_potential_energy_over_the_mean_at_O_eV": 0.12}, "hydrogen_is": "two H on metals", "hydrogen": [{"nearest_O_Å": 2.855, "its_metals": "In at 1.74 Å (4 O), In at 2.35 Å (4 O)", "other_H_Å": 2.32, "Bader_charge_e": -0.4}, {"nearest_O_Å": 2.516, "its_metals": "In at 1.80 Å (4 O), In at 1.90 Å (5 O)", "other_H_Å": 2.32, "Bader_charge_e": -0.45}]}, "search": "91 relaxations at neighbouring places, 20 NEBs and 23 saddles", "hops": [{"hop": "from two H on metals to one H on metal and a hydroxyl", "saddles_on_the_way": 1, "H_moves_Å": [2.59, 0.22], "film's_change": {"furthest_move": "O by 0.58 Å", "move_over_0.5_Å": "1 O", "bonds_broken": "2 Zn–O", "bonds_made": "2 Zn–O"}, "saddle": {"its_unstable_mode_moves_most": "H", "hydrogen": [{"nearest_O_Å": 1.544, "its_metals": "In at 1.82 Å (4 O)", "other_H_Å": 2.945, "Bader_charge_e": -0.01}, {"nearest_O_Å": 2.799, "its_metals": "In at 1.81 Å (4 O), In at 1.89 Å (5 O)", "other_H_Å": 2.945, "Bader_charge_e": -0.45}], "atoms_within_3.5_Å_of_the_moving_H_xyz": "H 0.00 0.00 0.00; O -0.88 -1.02 -0.76; In -0.32 1.46 1.05; Zn 0.57 -2.11 -1.48; In -1.60 0.55 -2.08; O -1.63 0.06 2.17; O -1.99 1.82 -0.49; O 0.36 1.06 -2.71; H 2.71 0.99 -0.61; Zn -2.46 -1.84 0.11; Zn -0.79 -1.85 2.50; O 2.35 -1.49 -1.91", "imaginary_wavenumber_cm⁻¹": 1003}, "end": {"hydrogen_is": "one H on metal and a hydroxyl", "hydrogen": [{"nearest_O_Å": 0.973, "next_O_Å": 2.39, "between_those_O_Å": 3.09, "nearest_O's_metals": "Zn at 2.05 Å (4 O), Zn at 2.07 Å (4 O), In at 2.32 Å (5 O)", "other_H_Å": 3.895, "Bader_charge_e": 0.54}, {"nearest_O_Å": 2.624, "its_metals": "In at 1.81 Å (4 O), In at 1.87 Å (5 O)", "other_H_Å": 3.895, "Bader_charge_e": -0.46}], "trapped_electrons": {"of_the_highest_filled_level": "In with 4 O has 32% (and gains 0.96 e)"}}, "end_over_the_start_eV": {"r²SCAN": -0.13, "HSE06": -0.17, "DD-PBE0": -0.16, "HISS": -0.04}, "barrier_eV": {"r²SCAN": 0.93, "HSE06": 1.01, "DD-PBE0": 1.03, "HISS": 1.18, "HSE06, relaxed": 1.02}, "barrier's_range_across_methods": {"eV": 0.25, "percent_of_their_mean": 24}, "zero-point_change_eV": -0.05, "rates": {"100 °C": {"prefactor_THz": 180.0, "log10_of_the_rate_per_second": {"r²SCAN": 1.6, "HSE06": 0.6, "DD-PBE0": 0.4, "HISS": -1.7, "HSE06, relaxed": 0.5}, "range_in_decades": 3.3, "H's_rate_over_D's": 2.5}, "250 °C": {"prefactor_THz": 96.0, "log10_of_the_rate_per_second": {"r²SCAN": 5.0, "HSE06": 4.2, "DD-PBE0": 4.1, "HISS": 2.6, "HSE06, relaxed": 4.2}, "range_in_decades": 2.4, "H's_rate_over_D's": 1.8}, "400 °C": {"prefactor_THz": 74.0, "log10_of_the_rate_per_second": {"r²SCAN": 6.9, "HSE06": 6.3, "DD-PBE0": 6.2, "HISS": 5.0, "HSE06, relaxed": 6.3}, "range_in_decades": 1.9, "H's_rate_over_D's": 1.6}}, "notes": ["At the end, in r²SCAN, the highest filled level lies over the conduction edge or within 0.3 eV of it, so in a larger cell the band may take its electrons.", "At the end, relaxing in HSE06 led to another structure, with a move of 0.5 Å, so that has no value."]}, {"hop": "H moves among the metals", "saddles_on_the_way": 2, "H_moves_Å": [2.62, 0.7], "film's_change": {"furthest_move": "Zn by 0.91 Å", "move_over_0.5_Å": "3 Zn and 1 O", "bonds_broken": "4 Zn–O", "bonds_made": "4 Zn–O"}, "saddle": {"its_unstable_mode_moves_most": "H", "hydrogen": [{"nearest_O_Å": 2.502, "its_metals": "Zn at 1.84 Å (4 O), In at 2.44 Å (4 O)", "other_H_Å": 2.643, "Bader_charge_e": -0.49}, {"nearest_O_Å": 2.805, "its_metals": "In at 1.83 Å (4 O), In at 1.90 Å (5 O)", "other_H_Å": 2.643, "Bader_charge_e": -0.45}], "imaginary_wavenumber_cm⁻¹": 262}, "end": {"hydrogen_is": "two H on metals", "hydrogen": [{"nearest_O_Å": 2.522, "its_metals": "Zn at 1.72 Å (4 O), Zn at 1.89 Å (3 O)", "other_H_Å": 3.007, "Bader_charge_e": -0.48}, {"nearest_O_Å": 2.751, "its_metals": "In at 1.85 Å (4 O), In at 1.92 Å (5 O)", "other_H_Å": 3.007, "Bader_charge_e": -0.45}]}, "end_over_the_start_eV": {"r²SCAN": 0.76, "HSE06": 0.77, "DD-PBE0": 0.78, "HISS": 0.79, "HSE06, relaxed": 0.76}, "barrier_eV": {"r²SCAN": 0.94, "HSE06": 0.97, "DD-PBE0": 0.98, "HISS": 1.06, "HSE06, relaxed": 0.96}, "barrier's_range_across_methods": {"eV": 0.12, "percent_of_their_mean": 12}, "zero-point_change_eV": -0.03, "rates": {"100 °C": {"prefactor_THz": 9.0, "log10_of_the_rate_per_second": {"r²SCAN": 0.3, "HSE06": -0.2, "DD-PBE0": -0.3, "HISS": -1.4, "HSE06, relaxed": 0.0}, "range_in_decades": 1.7, "H's_rate_over_D's": 1.8}, "250 °C": {"prefactor_THz": 6.6, "log10_of_the_rate_per_second": {"r²SCAN": 3.8, "HSE06": 3.5, "DD-PBE0": 3.4, "HISS": 2.6, "HSE06, relaxed": 3.6}, "range_in_decades": 1.2, "H's_rate_over_D's": 1.5}, "400 °C": {"prefactor_THz": 5.6, "log10_of_the_rate_per_second": {"r²SCAN": 5.7, "HSE06": 5.5, "DD-PBE0": 5.4, "HISS": 4.8, "HSE06, relaxed": 5.6}, "range_in_decades": 0.9, "H's_rate_over_D's": 1.4}}}, {"hop": "from two H on metals to H₂", "saddles_on_the_way": 1, "H_moves_Å": [2.53, 3.7], "film's_change": {"furthest_move": "O by 0.64 Å", "move_over_0.5_Å": "1 O", "bonds_broken": "2 Zn–O", "bonds_made": "2 Zn–O"}, "saddle": {"its_unstable_mode_moves_most": "H", "hydrogen": [{"nearest_O_Å": 2.749, "its_metals": "In at 2.33 Å (4 O), In at 2.40 Å (3 O)", "other_H_Å": 0.801, "Bader_charge_e": 0.06}, {"nearest_O_Å": 2.425, "its_metals": "In at 2.13 Å (5 O), In at 2.24 Å (4 O)", "other_H_Å": 0.801, "Bader_charge_e": -0.18}], "imaginary_wavenumber_cm⁻¹": 196}, "end": {"hydrogen_is": "H₂", "hydrogen": [{"nearest_O_Å": 2.119, "other_H_Å": 0.755, "Bader_charge_e": 0.04}, {"nearest_O_Å": 2.269, "other_H_Å": 0.755, "Bader_charge_e": -0.07}], "trapped_electrons": {"of_the_highest_filled_level": "In with 4 O has 22% (and gains 0.65 e), In with 4 O has 12% (and gains 0.41 e)", "closest_of_those_metals": "In–In at 3.40 Å, against 3.68 in the perfect film"}}, "end_over_the_start_eV": {"r²SCAN": 0.62, "HSE06": 0.76, "DD-PBE0": 0.78, "HISS": 1.04, "HSE06, relaxed": 0.76}, "barrier's_range_across_methods": {"eV": 0.23, "percent_of_their_mean": 19}, "zero-point_change_eV": 0.01, "rates": {"100 °C": {"prefactor_THz": 110.0, "log10_of_the_rate_per_second": {"HSE06": -2.6, "DD-PBE0": -2.8, "HISS": -5.2, "HSE06, relaxed": -2.6}, "range_in_decades": 2.6, "H's_rate_over_D's": 0.9}, "250 °C": {"prefactor_THz": 170.0, "log10_of_the_rate_per_second": {"HSE06": 2.4, "DD-PBE0": 2.2, "HISS": 0.5, "HSE06, relaxed": 2.3}, "range_in_decades": 1.9, "H's_rate_over_D's": 1.0}, "400 °C": {"prefactor_THz": 210.0, "log10_of_the_rate_per_second": {"HSE06": 5.1, "DD-PBE0": 5.0, "HISS": 3.7, "HSE06, relaxed": 5.1}, "range_in_decades": 1.4, "H's_rate_over_D's": 1.0}}, "notes": ["At the saddle, in r²SCAN, the highest filled level lies over the conduction edge or within 0.3 eV of it, so in a larger cell the band may take its electrons.", "At the end, in r²SCAN, the highest filled level lies over the conduction edge or within 0.3 eV of it, so in a larger cell the band may take its electrons."]}]}], "note_on_the_runs": "A run of rough relaxations has up to four, with the time of all and the steps of the longest.", "run_times": ["rough r²SCAN relaxations of a search, in our DFT code, 48 runs (151 atoms): 324 to 2,751 s each on 4 vCPUs (AMD EPYC, Intel Xeon).", "rough r²SCAN bands, with their saddles and descents, in our DFT code, 40 runs (151 atoms): 140 to 6,814 s each on 4 vCPUs (AMD EPYC, Intel Xeon).", "r²SCAN saddle search and single point, in our DFT code, 3 runs (151 atoms): 299 to 763 s each on 8 vCPUs (AMD EPYC, Intel Xeon).", "single points in HSE06, DD-PBE0, HISS, with the search for lower states, in our DFT code, 5 runs (151 atoms): 526 to 4,654 s each on 16 vCPUs (AMD EPYC, Intel Xeon).", "HSE06 saddle search and single point, in our DFT code, 2 runs (151 atoms): 558 to 713 s each on 16 vCPUs (AMD EPYC, Intel Xeon).", "r²SCAN relaxation and single point, in our DFT code, 3 runs (151 atoms): 219 to 419 s each on 8 vCPUs (AMD EPYC, Intel Xeon).", "HSE06 relaxation and single point, in our DFT code, 3 runs (151 atoms): 595 to 2,632 s each on 16 vCPUs (Intel Xeon).", "the whole cell's rough r²SCAN force constants, by finite differences, in our DFT code, 4 runs (151 atoms): 2,939 to 5,029 s each on 16 vCPUs (AMD EPYC, Intel Xeon).", "single points in HSE06, DD-PBE0, HISS, with the search for lower states, in our DFT code (151 atoms): 110 s on one H100.", "HSE06 saddle search and single point, in our DFT code (151 atoms): 24 s on one H100."]}